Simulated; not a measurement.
{"formula": "NaBi(SO4)2", "space_group": "P2_1/m", "property": "effective masses", "method": {"name": "r²SCAN without spin–orbit coupling or phonons, as the bare bands' conductivity masses, averaged over each edge's carriers at 300 K", "program": "The DFT code and BoltzTraP2 26.3.1"}, "notes": ["A carrier's mass is the harmonic mean over directions.", "The distance to the next band is the least at one k-point, among the states within 0.1 eV of the edge.", "Spin–orbit coupling on its heavy atoms can change the masses markedly.", "Coordinates of k are in the reciprocal axes of the conventional cell.", "The remaining notes are on the crystal's structure and ground state.", "With spin–orbit coupling a gap in r²SCAN is usually too narrow, so it needn't be nearer the real one than the gap without."], "caution": "Some of these results are doubtful; see the notes after them.", "structure": {"cell": {"a": 4.736, "b": 7.09, "c": 9.497, "beta": 96.14}, "sites": [["Na", "2e", 0.1517, 0.25, 0.3313], ["Bi", "2e", 0.1417, 0.25, 0.8169], ["S", "2e", 0.6502, 0.25, 0.0798], ["S", "2e", 0.664, 0.25, 0.5814], ["O", "2e", 0.3426, 0.25, 0.0885], ["O", "2e", 0.3575, 0.25, 0.6056], ["O", "2e", 0.6833, 0.25, 0.4304], ["O", "2e", 0.6897, 0.25, 0.9244], ["O", "4f", 0.1901, 0.5839, 0.345], ["O", "4f", 0.2101, 0.5828, 0.8518]], "relaxed_in": "r²SCAN", "starting_structure": "a guess, made by putting other elements into another crystal's structure, and relaxing or resizing it with learned potentials"}, "values": {"electron_mass_mₑ": 1.4, "electron_masses_by_direction_mₑ": {"at 4° from the normal to the bc plane": 0.81, "along b": 2.0, "at 4° from c": 2.4}, "electron_density_of_states_mass_mₑ": 1.4, "effective_density_of_conduction_states_at_300_K_per_cm3": 4.2e+19, "conduction_bottom_at": "zone-boundary point k = (0.5, 0, 0)", "distance_to_the_next_conduction_band_eV": 0.32, "hole_mass_mₑ": 3.1, "hole_masses_by_direction_mₑ": {"along b": 1.4, "at 3° from a": 5.4, "at 3° from the normal to the ab plane": 24}, "hole_density_of_states_mass_mₑ": 7.5, "effective_density_of_valence_states_at_300_K_per_cm3": 5.1e+20, "valence_top_at": "near k = (0.48, 0.42, 0.09)", "distance_to_the_next_valence_band_eV": 0.0}, "ground_state": {"method": "r²SCAN", "program": "dft", "energy_above_hull_meV_per_atom": 0, "magnetic_order": "none"}, "notes_on_the_results": {"notes": ["The remaining notes are on the crystal's structure and ground state.", "Without spin–orbit coupling, a wide gap in r²SCAN of an oxide of Bi is typically within about 10% of the measured edge of absorption."], "on_the_method": {"known_error": "We have no test on bands as narrow as its holes', whose masses depend strongly on the functional, and whose real carriers often hop as small polarons."}}, "run_times": {"this_property": ["r²SCAN single point with band energies, 6 runs (24 atoms, 30 k-points): from 15 s (bands at 223 k-points) to 26 s (bands at 278 k-points) on 16 vCPUs, summing to 1.8 min.", "r²SCAN single point with band energies (24 atoms, 30 k-points, bands at 1 k-point): 7 s on 4 vCPUs (AMD EPYC).", "BoltzTraP2, band interpolation and Boltzmann transport (24 atoms, 11 bands, 772 irreducible k-points): 29 s on 4 vCPUs (Intel Xeon).", "Together these used 31 vCPU-minutes."]}}